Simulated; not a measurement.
{"series": "Adsorption of the compounds MH3 on Si(100)-(2×1), with one OH and one H on each dimer, and every OH on the same side of the row", "what_changes": "the central atom M", "about": "These values are gathered from the members' own records, and the series may have further members that aren't given here. A pair of members is compared in the methods that have both. The methods disagree on it if two put it in opposite orders, each by more than any stated margin, and it's otherwise too close to tell if one is within that margin. Signs are counted likewise. A percentage is null where the mean size is within the margin. Agreement between methods doesn't show that they're right.", "quantities": [{"quantity": "adsorption energy, in eV", "methods_and_checks": ["Plane-wave PAW DFT, with one adsorbate in a periodic slab's cell. A learned potential proposed the poses, r²SCAN+rVV10 relaxed the best, and the other functionals took its lowest structure, which they relaxed again on metals and left as it was elsewhere, so another form may be lower in them. Each value is for the lowest structure found in which the adsorbate stays whole, counted from the clean slab and the free adsorbate, and is negative for binding. A member that reacted in every start, or in effect in its lowest structure, is missing. Reactions weren't searched for and no barrier was calculated, so a member with no remark on a lower product may be only metastable too. Members can also differ in their cell, as each one's coverage shows, and unlike surfaces in their slab's thickness and in how fully they're ended."], "members": [{"member": "BH3", "note": "0.8 per nm²; B bonded to the surface's O at 1.62 Å; counted from a metastable form of the clean slab; counted from the monomer, though its vapour can be largely dimers; its class is unchecked against measurements", "r²SCAN+rVV10": -1.17, "rev-vdW-DF2": -1.13, "RPBE-D3": -1.01, "HSE06-D3": -1.19, "ωB97M-V": -1.13}, {"member": "PH3", "note": "0.8 per nm²; no bond to the surface; counted from a metastable form of the clean slab; its class is unchecked against measurements", "r²SCAN+rVV10": -0.32, "rev-vdW-DF2": -0.33, "RPBE-D3": -0.29, "HSE06-D3": -0.39, "ωB97M-V": -0.31}, {"member": "AsH3", "note": "0.8 per nm²; no bond to the surface; counted from a metastable form of the clean slab; its class is unchecked against measurements", "r²SCAN+rVV10": -0.27, "rev-vdW-DF2": -0.27, "RPBE-D3": -0.26, "HSE06-D3": -0.37, "ωB97M-V": -0.28}], "agreement": {"margin": 0.05, "all methods": {"on_each_member's_sign": {"agree": 3, "disagree": 0}, "on_each_pair's_order": {"agree": 2, "disagree": 0, "too_close_to_tell": 1}}, "rev-vdW-DF2 against r²SCAN+rVV10": {"on_each_member's_sign": {"agree": 3, "disagree": 0}, "on_each_pair's_order": {"agree": 2, "disagree": 0, "too_close_to_tell": 1}, "mean_difference": 0.01, "mean_absolute_difference_as_percent_of_the_mean_size": 2.8, "mean_absolute_difference_in_changes_between_members_as_percent_of_their_mean_size": 5.6}, "RPBE-D3 against r²SCAN+rVV10": {"on_each_member's_sign": {"agree": 3, "disagree": 0}, "on_each_pair's_order": {"agree": 2, "disagree": 0, "too_close_to_tell": 1}, "mean_difference": 0.0667, "mean_absolute_difference_as_percent_of_the_mean_size": 11.4, "mean_absolute_difference_in_changes_between_members_as_percent_of_their_mean_size": 16.7}, "HSE06-D3 against r²SCAN+rVV10": {"on_each_member's_sign": {"agree": 3, "disagree": 0}, "on_each_pair's_order": {"agree": 2, "disagree": 0, "too_close_to_tell": 1}, "mean_difference": -0.0633, "mean_absolute_difference_as_percent_of_the_mean_size": 10.8, "mean_absolute_difference_in_changes_between_members_as_percent_of_their_mean_size": 8.9}, "ωB97M-V against r²SCAN+rVV10": {"on_each_member's_sign": {"agree": 3, "disagree": 0}, "on_each_pair's_order": {"agree": 2, "disagree": 0, "too_close_to_tell": 1}, "mean_difference": 0.0133, "mean_absolute_difference_as_percent_of_the_mean_size": 3.4, "mean_absolute_difference_in_changes_between_members_as_percent_of_their_mean_size": 5.6}}}]}